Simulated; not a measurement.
{"series": "Selective deposition: each precursor on a layer of SiMe₃(NMe₂) [(dimethylamino)trimethylsilane] on amorphous TiO₂ with 4.1 OH per nm²", "what_changes": "the precursor", "about": "These values are gathered from the members' own records, and the series may have further members that aren't given here. A pair of members is compared in the methods that have both. The methods disagree on it if two put it in opposite orders, each by more than any stated margin, and it's otherwise too close to tell if one is within that margin. Signs are counted likewise. A percentage is null where the mean size is within the margin. Agreement between methods doesn't show that they're right.", "quantities": [{"quantity": "the whole precursor's adsorption energy on the full layer, in eV", "methods_and_checks": ["Plane-wave PAW DFT on slabs in the DFT code. Learned potentials proposed the structures, r²SCAN+rVV10 converged them, and any other method is a single point on those. Energies have no zero-point terms. Each member has the fastest of its searched reactions, by transition-state theory at 250 °C and 10 Pa, so the sort can change along the series. A product can fall back until its by-product leaves, or until a further step uses it up, which is assumed to take a second. An H atom that splits off an arriving molecule on a metal is assumed not to return. The layer is one packing in a small periodic cell, on an ideal slab, and a missing molecule repeats in every cell. A real layer has a range of gaps, and boundaries and dirt, and can spread aside to make room. A co-reactant can also change it, as by hydrolysing a silane's remaining ligands. So these numbers don't say whether a real film grows. No barrier in a layer has been checked against a measurement. Forty cases on layers were searched again, from another seed and with twice the effort. In r²SCAN+rVV10, 76 bound states moved by 0.06 eV on average (5% of the binding), and three were lower by 0.2 to 0.9 eV. 126 reactions' tops moved by 0.15 eV (13% of their mean distance from the gas's level): 12 were lower by 0.2 to 1.3 eV, and 14 higher by 0.2 to 1.0. So the fastest rate at 250 °C moved over a hundredfold on 17 of 75 faces. Both searches share their potentials and their rules for sites, and can miss the same path. These are calculated steps on ideal slabs, and no forecast of whether or where a film grows, even where the methods agree. A rule that we built on such steps called 22 of 50 published cases of selective deposition rightly (44%), where always saying “no selectivity” gets 25."], "members": [{"member": "HfCl₄ [hafnium tetrachloride]", "note": "It binds more strongly beyond a barrier to its entry.", "r²SCAN+rVV10": -0.44, "rev-vdW-DF2": -0.41, "optB88-vdW": -0.6, "HSE06-D3(BJ)": -0.57, "ωB97M-V": -0.5}, {"member": "MoO₂Cl₂ [dichlorodioxomolybdenum]", "r²SCAN+rVV10": -0.46, "rev-vdW-DF2": -0.41, "optB88-vdW": -0.61, "HSE06-D3(BJ)": -0.62, "ωB97M-V": -0.48}, {"member": "Ru(EtCp)₂ [bis(ethylcyclopentadienyl)ruthenium]", "r²SCAN+rVV10": -0.74, "rev-vdW-DF2": -0.66, "optB88-vdW": -0.97, "HSE06-D3(BJ)": -0.78, "ωB97M-V": -0.86}, {"member": "Ru(tmm)(CO)₃ [tricarbonyl(trimethylenemethane)ruthenium]", "r²SCAN+rVV10": -0.54, "rev-vdW-DF2": -0.5, "optB88-vdW": -0.74, "HSE06-D3(BJ)": -0.59, "ωB97M-V": -0.6}, {"member": "TiCl₄ [titanium tetrachloride]", "r²SCAN+rVV10": -1.14, "rev-vdW-DF2": -0.69, "optB88-vdW": -0.99, "HSE06-D3(BJ)": -1.31, "ωB97M-V": -1.3}]}, {"quantity": "the energy of the fastest reaction's top on the full layer, from the reactants, in eV", "methods_and_checks": ["Plane-wave PAW DFT on slabs in the DFT code. Learned potentials proposed the structures, r²SCAN+rVV10 converged them, and any other method is a single point on those. Energies have no zero-point terms. Each member has the fastest of its searched reactions, by transition-state theory at 250 °C and 10 Pa, so the sort can change along the series. A product can fall back until its by-product leaves, or until a further step uses it up, which is assumed to take a second. An H atom that splits off an arriving molecule on a metal is assumed not to return. The layer is one packing in a small periodic cell, on an ideal slab, and a missing molecule repeats in every cell. A real layer has a range of gaps, and boundaries and dirt, and can spread aside to make room. A co-reactant can also change it, as by hydrolysing a silane's remaining ligands. So these numbers don't say whether a real film grows. No barrier in a layer has been checked against a measurement. Forty cases on layers were searched again, from another seed and with twice the effort. In r²SCAN+rVV10, 76 bound states moved by 0.06 eV on average (5% of the binding), and three were lower by 0.2 to 0.9 eV. 126 reactions' tops moved by 0.15 eV (13% of their mean distance from the gas's level): 12 were lower by 0.2 to 1.3 eV, and 14 higher by 0.2 to 1.0. So the fastest rate at 250 °C moved over a hundredfold on 17 of 75 faces. Both searches share their potentials and their rules for sites, and can miss the same path. These are calculated steps on ideal slabs, and no forecast of whether or where a film grows, even where the methods agree. A rule that we built on such steps called 22 of 50 published cases of selective deposition rightly (44%), where always saying “no selectivity” gets 25."], "members": [{"member": "HfCl₄ [hafnium tetrachloride]", "note": "O–[C₃H₉Si]* + HfCl₄ → O–HfCl₃* + [C₃H₉Si]Cl, where the inhibitor's group is in square brackets. Its top is a constrained structure, and no saddle. Somewhere on its path other bonds changed too, or an inhibitor was pushed up.", "r²SCAN+rVV10": -0.02, "rev-vdW-DF2": 0.18, "optB88-vdW": -0.12, "HSE06-D3(BJ)": -0.21, "ωB97M-V": -0.16}, {"member": "MoO₂Cl₂ [dichlorodioxomolybdenum]", "note": "O–[C₃H₉Si]* + MoO₂Cl₂ → O–MoOCl₂(O[C₃H₉Si])*, where the inhibitor's group is in square brackets.", "r²SCAN+rVV10": 0.72, "rev-vdW-DF2": 0.9, "optB88-vdW": 0.68, "HSE06-D3(BJ)": 0.72, "ωB97M-V": 0.81}, {"member": "Ru(EtCp)₂ [bis(ethylcyclopentadienyl)ruthenium]", "note": "O–[C₃H₉Si]* + Ru(EtCp)₂ → O–Ru(EtCp)* + [C₃H₉Si]EtCp, where the inhibitor's group is in square brackets.", "r²SCAN+rVV10": 3.33, "rev-vdW-DF2": 3.44, "optB88-vdW": 3.0, "HSE06-D3(BJ)": 3.65, "ωB97M-V": 3.42}, {"member": "Ru(tmm)(CO)₃ [tricarbonyl(trimethylenemethane)ruthenium]", "note": "Ru(tmm)(CO)₃ → Ru(tmm)(CO)₂* + CO. ", "r²SCAN+rVV10": 1.91, "rev-vdW-DF2": 2.1, "optB88-vdW": 1.68, "HSE06-D3(BJ)": 1.98, "ωB97M-V": 1.62}, {"member": "TiCl₄ [titanium tetrachloride]", "note": "O–[C₃H₉Si]* + TiCl₄ → O–TiCl₃* + [C₃H₉Si]Cl, where the inhibitor's group is in square brackets.", "r²SCAN+rVV10": 0.32, "rev-vdW-DF2": 0.57, "optB88-vdW": 0.33, "HSE06-D3(BJ)": 0.1, "ωB97M-V": 0.22}]}, {"quantity": "the whole precursor's adsorption energy on the layer with one molecule missing, in eV", "methods_and_checks": ["Plane-wave PAW DFT on slabs in the DFT code. Learned potentials proposed the structures, r²SCAN+rVV10 converged them, and any other method is a single point on those. Energies have no zero-point terms. Each member has the fastest of its searched reactions, by transition-state theory at 250 °C and 10 Pa, so the sort can change along the series. A product can fall back until its by-product leaves, or until a further step uses it up, which is assumed to take a second. An H atom that splits off an arriving molecule on a metal is assumed not to return. The layer is one packing in a small periodic cell, on an ideal slab, and a missing molecule repeats in every cell. A real layer has a range of gaps, and boundaries and dirt, and can spread aside to make room. A co-reactant can also change it, as by hydrolysing a silane's remaining ligands. So these numbers don't say whether a real film grows. No barrier in a layer has been checked against a measurement. Forty cases on layers were searched again, from another seed and with twice the effort. In r²SCAN+rVV10, 76 bound states moved by 0.06 eV on average (5% of the binding), and three were lower by 0.2 to 0.9 eV. 126 reactions' tops moved by 0.15 eV (13% of their mean distance from the gas's level): 12 were lower by 0.2 to 1.3 eV, and 14 higher by 0.2 to 1.0. So the fastest rate at 250 °C moved over a hundredfold on 17 of 75 faces. Both searches share their potentials and their rules for sites, and can miss the same path. These are calculated steps on ideal slabs, and no forecast of whether or where a film grows, even where the methods agree. A rule that we built on such steps called 22 of 50 published cases of selective deposition rightly (44%), where always saying “no selectivity” gets 25."], "members": [{"member": "HfCl₄ [hafnium tetrachloride]", "r²SCAN+rVV10": -1.81, "rev-vdW-DF2": -1.34, "optB88-vdW": -1.61, "HSE06-D3(BJ)": -1.93, "ωB97M-V": -1.97}, {"member": "MoO₂Cl₂ [dichlorodioxomolybdenum]", "r²SCAN+rVV10": -0.84, "rev-vdW-DF2": -0.65, "optB88-vdW": -0.84, "HSE06-D3(BJ)": -0.96, "ωB97M-V": -0.91}, {"member": "Ru(EtCp)₂ [bis(ethylcyclopentadienyl)ruthenium]", "r²SCAN+rVV10": -0.96, "rev-vdW-DF2": -0.89, "optB88-vdW": -1.21, "HSE06-D3(BJ)": -1.04}, {"member": "Ru(tmm)(CO)₃ [tricarbonyl(trimethylenemethane)ruthenium]", "r²SCAN+rVV10": -0.61, "rev-vdW-DF2": -0.52, "optB88-vdW": -0.76, "HSE06-D3(BJ)": -0.67, "ωB97M-V": -0.66}, {"member": "TiCl₄ [titanium tetrachloride]", "note": "It binds more strongly beyond a barrier to its entry.", "r²SCAN+rVV10": -1.09, "rev-vdW-DF2": -0.68, "HSE06-D3(BJ)": -1.22, "ωB97M-V": -1.17}]}, {"quantity": "the energy of the fastest reaction's top on the layer with one molecule missing, from the reactants, in eV", "methods_and_checks": ["Plane-wave PAW DFT on slabs in the DFT code. Learned potentials proposed the structures, r²SCAN+rVV10 converged them, and any other method is a single point on those. Energies have no zero-point terms. Each member has the fastest of its searched reactions, by transition-state theory at 250 °C and 10 Pa, so the sort can change along the series. A product can fall back until its by-product leaves, or until a further step uses it up, which is assumed to take a second. An H atom that splits off an arriving molecule on a metal is assumed not to return. The layer is one packing in a small periodic cell, on an ideal slab, and a missing molecule repeats in every cell. A real layer has a range of gaps, and boundaries and dirt, and can spread aside to make room. A co-reactant can also change it, as by hydrolysing a silane's remaining ligands. So these numbers don't say whether a real film grows. No barrier in a layer has been checked against a measurement. Forty cases on layers were searched again, from another seed and with twice the effort. In r²SCAN+rVV10, 76 bound states moved by 0.06 eV on average (5% of the binding), and three were lower by 0.2 to 0.9 eV. 126 reactions' tops moved by 0.15 eV (13% of their mean distance from the gas's level): 12 were lower by 0.2 to 1.3 eV, and 14 higher by 0.2 to 1.0. So the fastest rate at 250 °C moved over a hundredfold on 17 of 75 faces. Both searches share their potentials and their rules for sites, and can miss the same path. These are calculated steps on ideal slabs, and no forecast of whether or where a film grows, even where the methods agree. A rule that we built on such steps called 22 of 50 published cases of selective deposition rightly (44%), where always saying “no selectivity” gets 25."], "members": [{"member": "HfCl₄ [hafnium tetrachloride]", "note": "O–H* + HfCl₄ → O–HfCl₃* + HCl. Somewhere on its path other bonds changed too, or an inhibitor was pushed up.", "r²SCAN+rVV10": -0.87, "rev-vdW-DF2": -0.54, "optB88-vdW": -0.8, "HSE06-D3(BJ)": -0.96, "ωB97M-V": -0.88}, {"member": "MoO₂Cl₂ [dichlorodioxomolybdenum]", "note": "O–H* + MoO₂Cl₂ → O–MoO₂Cl* + HCl. Somewhere on its path other bonds changed too, or an inhibitor was pushed up.", "r²SCAN+rVV10": -0.31, "rev-vdW-DF2": 0.02, "optB88-vdW": -0.18, "HSE06-D3(BJ)": -0.29, "ωB97M-V": -0.12}, {"member": "Ru(EtCp)₂ [bis(ethylcyclopentadienyl)ruthenium]", "note": "O–H* + Ru(EtCp)₂ → O–Ru(EtCp)* + EtCpH.", "r²SCAN+rVV10": 1.09, "rev-vdW-DF2": 1.17, "optB88-vdW": 0.73, "HSE06-D3(BJ)": 1.26}, {"member": "Ru(tmm)(CO)₃ [tricarbonyl(trimethylenemethane)ruthenium]", "note": "O–H* + Ru(tmm)(CO)₃ → O–Ru(CO)₃(tmm·H)*.", "r²SCAN+rVV10": 0.1, "rev-vdW-DF2": 0.26, "optB88-vdW": -0.08, "HSE06-D3(BJ)": 0.19, "ωB97M-V": 0.29}, {"member": "TiCl₄ [titanium tetrachloride]", "note": "O–H* + TiCl₄ → O–TiCl₃* + HCl. Somewhere on its path other bonds changed too, or an inhibitor was pushed up.", "r²SCAN+rVV10": -0.3, "rev-vdW-DF2": -0.02, "optB88-vdW": -0.25, "HSE06-D3(BJ)": -0.4, "ωB97M-V": -0.19}]}]}